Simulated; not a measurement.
{"material": "Fm-3m HfN(100) on Ia-3 Lu₂O₃(100)", "family": "metals on semiconductors and insulators", "design": {"substrate": "Lu2O3", "film": "HfN", "fit": 1}, "method": "One abrupt interface between two stoichiometric slabs in vacuum, at 0 K, with the film strained to the substrate. Indices are on the axes of each space group's standard setting. Each crystal was relaxed beforehand in r²SCAN+rVV10 in VASP. The learned potential PET-MAD ranked its faces and endings, and with D3 chose the arrangement, and but for magnetic metals and some other magnets set the film's thinning and inner displacements and each slab's far face, which DFT holds as they are. r²SCAN+rVV10 in our DFT code (PAW, 480 eV, dipole correction) relaxed up to 6 Å on each side of the interface, and the same atoms of each slab alone, for up to three pairs of endings. The values are those of the pair with the highest work of separation less the cost of its two cuts, which is the potential's less what the bare slabs gain in DFT. Band edges are those of the unstrained bulk crystals in HSE06, plus any spin–orbit shift from r²SCAN in VASP, lined up by the atoms' potentials in each slab's middle, and followed to the interface along any field there.", "check_against_measurements": {"summary": "The barriers were compared with published measurements on 249 pairs, whatever face was measured and with a pair's two barriers related by its measured gap, and were 0.45 eV off for electrons and 0.53 for holes (root mean square), with the largest misses on wide gaps. Their differences between two substrates under one metal beat predicting none, though for electrons only narrowly without the gaps of over 5 eV, but those between two metals on one substrate didn't: they were 0.44 eV off against 0.38, though 70% of those measured at 0.2 eV or more had the right sign. The works were compared with those of 62 pairs, mostly from liquid drops on ceramics or glass and then raised by 28% (the median by which the solid metals' calculated surface energies exceed their liquids' measured surface tensions), and were 0.76 J/m² too high on average, most of all on nitrides, SiC and diamond, and their differences were worse than predicting none (1.04 against 0.54 J/m²). The dipole is unchecked. Where two metals' barriers were calculated to differ by 0.65 eV or more, the measured difference was typically a third of that, so a ranking of metals is the calculation's, and may not hold in real contacts. The 25 electron barriers that were calculated at 0.6 eV or less, with 1.5 eV or more for holes, were 0.5 eV too low on average. About a fifth of the library was added after this comparison: most of its magnets, ordered alloys and semimetals, every crystal of over 24 atoms, and those with Pr, Nd or a noble gas. Eleven electron barriers with those metals, seven of them Cr's, were then 0.77 eV off, or 0.43 without Cr on BN, which was 2.2 eV too low. Three more were stopped unfinished.", "properties": {"electron barrier": {"bar": "missed, with an error in a change of substrate of 0.63 eV, against a bar of 0.40 and 1.31 for predicting no change", "least_change_taken_as_resolved": "0.65 eV"}, "hole barrier": {"bar": "missed, with an error in a change of substrate of 0.80 eV, against a bar of 0.40 and 1.71 for predicting no change", "least_change_taken_as_resolved": "0.8 eV"}}, "failed": {"a barrier's change between two metals on one substrate": "an error of 0.44 eV, against a bar of 0.40 and 0.38 for predicting no change", "work of separation": "an error in a change of 1.04 J/m², against a bar of 0.45 and 0.54 for predicting no change"}}, "warnings": ["The 4f electrons of Lu are held in the core, as for a trivalent atom, by pslibrary's PAW files with an added f projector that was set by agreement with VASP.", "Only those faces of Lu₂O₃ that have small cells were tried, so it may have one of lower energy.", "Nothing tests how far the two crystals would react in time, or whether this interface could be grown. Other faces, endings or oxygen contents can give very different values."], "caution": "Some of these results are doubtful; see the notes after them.", "substrate": {"formula": "Lu2O3", "space_group": "Ia-3", "face": "(100)", "cells_in_the_ending": 1, "outer_planes_before_relaxing": "O, Lu₂ at 1.2 Å, Lu₂ at 1.6 Å, O₇ at 2.4 Å (the cut goes through a plane of O₈, and leaves it partly filled, with O)", "on_the_relaxed_bare_face": "each element's outermost atom lies at a depth of 0.0 Å for O and 1.1 Å for Lu", "hse06_gap_eV": 5.72, "r2scan_rvv10_gap_without_spin_orbit_coupling_eV": 4.64, "spin_orbit_coupling_included": true, "bare_ionisation_energy_eV": 6.32, "bare_electron_affinity_eV": 0.6}, "film": {"formula": "HfN", "space_group": "Fm-3m", "face": "(100)", "cells_in_the_ending": 1, "outer_planes_before_relaxing": "HfN, HfN at 2.3 Å", "on_the_relaxed_bare_face": "each element's outermost atom lies at a depth of 0.0 Å for N and 0.2 Å for Hf", "note": "The lattice lengths are the unstrained crystal's, and the bare levels the strained film's.", "bare_work_function_eV": 2.25}, "fit": "10 cells of HfN(100) on 1 of Lu₂O₃(100), with [021] along [001], in 104.8 Å² and 280 atoms; the film is strained by +1.4% and +1.4% in the plane and −0.2% along its normal", "values": {"electron_barrier_eV": 0.87, "hole_barrier_eV": 4.85, "work_of_separation_J_per_m2": 1.5, "shortest_distance_across_A": 2.02, "interface_dipole_eV": 0.77}, "standard_errors": {"work_of_separation_J_per_m2": 0.07, "electron_barrier_eV": 0.53, "hole_barrier_eV": 0.53, "interface_dipole_eV": 1.26, "shortest_distance_across_A": 0.03}, "definitions": {"electron_barrier_eV": "The substrate's conduction edge less the Fermi level.", "hole_barrier_eV": "The Fermi level less the substrate's valence edge.", "work_of_separation_J_per_m2": "The energy to part the interface into two relaxed slabs, with the film still strained.", "shortest_distance_across_A": "The shortest distance between an atom of the substrate and one of the film.", "interface_dipole_eV": "How far joining raises the film's levels against the substrate's, from where a common vacuum level puts them.", "standard_errors": "Rough allowances for tied endings, a field in a slab, charge in r²SCAN's bands or a semimetal's gap on the k-mesh. They aren't statistical, and leave out the method's own error."}, "search": ["the learned potential PET-MAD, with D3's dispersion, relaxed 32 placings of 2 pairs of endings, and has a work of separation of 1.46 J/m² for this one", "Lu₂O₃ ends, before relaxing and in one cell of its face, in O, Lu₂ at 1.2 Å, Lu₂ at 1.6 Å, O₇ at 2.4 Å (the cut goes through a plane of O₈, and leaves it partly filled, with O)", "HfN ends, before relaxing and in one cell of its face, in HfN, HfN at 2.3 Å"], "other_endings": ["in the same DFT with Lu₂O₃ ending in O₂, Lu₂ at 1.2 Å, Lu₂ at 1.6 Å, O₆ at 2.4 Å (the cut goes through a plane of O₈, and leaves it partly filled, with O₂), which ranks 0.08 J/m² behind: electron barrier 1.88 eV, hole barrier 3.84 eV, dipole −1.72 eV and work of separation 1.35 J/m², with a bare ionisation energy of 7.80 eV for Lu₂O₃ and Hf–O nearest across (its joined cell's furthest atom, of O, moved 0.50 Å; less sure, for states deep in a bare slab's gap)", "another pair of endings ties with the first, in this ranking or in the potential's alone, so its values could have come first"], "bonding": "shortest distance across 2.02 Å (Hf–O, the film's atom first); contacts within 1.17 times their covalent radii and 0.7 Å of both atoms' shortest: Hf–O 4.8 per nm² at 2.02–2.26 Å, N–Lu 4.8 per nm² at 2.23–2.99 Å, Hf–Lu 1.0 per nm² at 2.82 Å", "structure": {"cell_A": [[10.239, 0.0, 0.0], [0.0, 10.239, 0.0], [0.0, 0.0, 48.0]], "symbols": "O Lu Lu Lu Lu O O O O O O O O O O O Lu Lu Lu Lu Lu Lu Lu Lu O O O O O O O O O O O O Lu Lu Lu Lu Lu Lu Lu Lu O O O O O O O O O O O O Lu Lu Lu Lu Lu Lu Lu Lu O O O O O O O O O O O O Lu Lu Lu Lu Lu Lu Lu Lu O O O O O O O O O O O O Lu Lu Lu Lu Lu Lu Lu Lu O O O O O O O O O O O O Lu Lu Lu Lu Lu Lu Lu Lu O O O O O O O O O O O O Lu Lu Lu Lu Lu Lu Lu Lu O O O O O O O O O O O Lu Lu Lu Lu O Hf N Hf N Hf N Hf N Hf N Hf N Hf N Hf N Hf N Hf N Hf N Hf N Hf N Hf N Hf N Hf N Hf N Hf N Hf N Hf N Hf N Hf N Hf N Hf N Hf N Hf N Hf N Hf N Hf N Hf N Hf N Hf N Hf N Hf N Hf N Hf N Hf N Hf N Hf N Hf N Hf N Hf N Hf N Hf N Hf N Hf N Hf N Hf N Hf N Hf N Hf N Hf N Hf N Hf N Hf N Hf N Hf N Hf N Hf N Hf N", "substrate_atoms": 160, "positions_from_the_learned_potential_A": [[8.64, 6.4, 6.69], [4.77, 7.44, 7.89], [9.75, 7.62, 7.9], [2.53, 0.13, 8.23], [7.92, 5.1, 8.14], [1.36, 8.55, 8.63], [9.25, 3.62, 8.9], [6.37, 6.76, 8.84], [3.85, 1.58, 8.86], [3.63, 6.19, 8.95], [8.79, 9.01, 8.98], [6.96, 0.85, 9.12], [6.46, 4.0, 9.33], [1.24, 1.13, 9.43], [9.1, 6.34, 9.46], [4.07, 9.03, 8.99], [7.63, 7.8, 10.33], [7.76, 2.46, 10.08], [2.67, 2.43, 10.39], [2.55, 7.62, 10.29], [5.29, 0.43, 10.12], [10.12, 4.73, 10.44], [10.18, 9.93, 10.3], [5.22, 5.33, 10.31], [9.19, 1.22, 11.38], [4.03, 3.87, 11.35], [6.14, 9.03, 11.35], [1.13, 6.34, 11.3], [3.58, 1.1, 11.68], [1.57, 9.1, 11.61], [6.69, 6.24, 11.67], [8.69, 4.01, 11.73], [3.88, 6.68, 11.77], [6.37, 1.62, 11.75], [8.98, 8.69, 11.82], [1.26, 3.55, 11.68], [2.58, 5.12, 12.56], [7.64, 0.05, 12.55], [9.9, 2.55, 12.91], [0.33, 7.69, 12.89], [5.44, 7.68, 12.89], [4.82, 2.54, 12.9], [7.67, 5.12, 13.25], [2.56, 10.23, 13.23], [6.35, 3.56, 14.03], [3.89, 8.68, 14.03], [1.23, 1.56, 14.03], [9.01, 6.68, 14.03], [6.68, 9.13, 14.15], [8.68, 1.11, 14.15], [3.56, 4.01, 14.15], [1.56, 6.23, 14.15], [1.11, 9.01, 14.48], [6.23, 6.35, 14.48], [4.01, 1.23, 14.48], [9.13, 3.89, 14.48], [2.56, 2.56, 15.48], [2.56, 7.68, 15.48], [7.68, 7.68, 15.48], [7.68, 2.56, 15.48], [0.0, 5.46, 15.48], [5.12, 9.9, 15.48], [5.12, 4.78, 15.48], [0.0, 0.34, 15.48], [4.01, 6.35, 16.48], [9.13, 9.01, 16.48], [1.11, 3.89, 16.48], [6.23, 1.23, 16.48], [8.68, 6.23, 16.81], [6.68, 4.01, 16.81], [1.56, 1.11, 16.81], [3.56, 9.13, 16.81], [9.01, 1.56, 16.93], [1.23, 6.68, 16.93], [3.89, 3.56, 16.93], [6.35, 8.68, 16.93], [7.68, 0.0, 17.7], [2.56, 5.12, 17.7], [4.78, 7.68, 18.04], [5.46, 2.56, 18.04], [0.34, 2.56, 18.04], [9.9, 7.68, 18.04], [2.56, 0.0, 18.38], [7.68, 5.12, 18.38], [1.23, 8.68, 19.15], [9.01, 3.56, 19.15], [6.35, 6.68, 19.15], [3.89, 1.56, 19.15], [1.56, 4.01, 19.27], [3.56, 6.23, 19.27], [8.68, 9.13, 19.27], [6.68, 1.11, 19.27], [6.23, 3.89, 19.6], [1.11, 1.23, 19.6], [9.13, 6.35, 19.6], [4.01, 9.01, 19.6], [7.68, 7.68, 20.6], [7.68, 2.56, 20.6], [2.56, 2.56, 20.6], [2.56, 7.68, 20.6], [5.12, 0.34, 20.6], [0.0, 4.78, 20.6], [0.0, 9.9, 20.6], [5.12, 5.46, 20.6], [9.13, 1.23, 21.6], [4.01, 3.89, 21.6], [6.23, 9.01, 21.6], [1.11, 6.35, 21.6], [3.56, 1.11, 21.93], [1.56, 9.13, 21.93], [6.68, 6.23, 21.93], [8.68, 4.01, 21.93], [3.89, 6.68, 22.05], [6.35, 1.56, 22.05], [9.01, 8.68, 22.05], [1.23, 3.56, 22.05], [2.53, 5.11, 22.88], [7.67, 0.01, 22.83], [9.95, 2.55, 23.14], [0.32, 7.67, 23.2], [5.4, 7.75, 23.12], [4.82, 2.57, 23.1], [7.75, 5.24, 23.44], [2.6, 10.17, 23.46], [6.39, 3.71, 24.1], [3.88, 8.62, 24.45], [1.28, 1.46, 24.29], [8.98, 6.78, 24.6], [6.65, 9.2, 24.53], [8.69, 1.14, 24.37], [3.61, 3.93, 24.45], [1.52, 6.23, 24.58], [1.12, 8.96, 24.74], [6.24, 6.5, 24.65], [4.11, 1.14, 24.64], [9.17, 3.98, 24.7], [2.69, 2.34, 25.65], [2.51, 7.79, 25.99], [7.5, 7.81, 25.86], [7.67, 2.7, 25.53], [10.19, 5.43, 25.84], [5.01, 9.89, 25.87], [5.13, 5.03, 25.49], [10.2, 0.21, 25.68], [3.85, 6.15, 26.74], [8.91, 9.1, 26.73], [1.33, 3.82, 26.15], [6.18, 1.4, 26.56], [6.66, 4.28, 26.8], [1.54, 0.88, 27.15], [3.39, 9.41, 27.28], [9.02, 1.7, 26.99], [1.3, 7.04, 27.69], [3.3, 3.1, 27.82], [6.17, 8.9, 27.54], [7.6, 0.23, 27.71], [2.32, 5.09, 27.7], [5.43, 2.96, 27.8], [0.45, 2.58, 27.75], [0.03, 4.63, 28.04], [6.42, 7.22, 41.12], [7.44, 5.17, 41.31], [7.44, 5.17, 38.98], [6.42, 7.22, 39.0], [6.41, 7.22, 36.73], [7.44, 5.17, 36.73], [7.43, 5.17, 34.48], [6.41, 7.22, 34.51], [6.38, 7.23, 32.25], [7.42, 5.17, 32.24], [7.41, 5.15, 30.12], [6.44, 7.17, 29.95], [7.44, 0.05, 41.12], [8.47, 8.24, 41.31], [8.47, 8.24, 38.98], [7.44, 0.05, 39.0], [7.44, 0.05, 36.73], [8.46, 8.24, 36.73], [8.46, 8.24, 34.47], [7.44, 0.04, 34.51], [7.42, 0.02, 32.25], [8.48, 8.24, 32.23], [8.47, 8.2, 30.12], [7.5, 0.02, 29.96], [8.47, 3.12, 41.12], [9.49, 1.07, 41.31], [9.49, 1.07, 38.98], [8.47, 3.12, 39.0], [8.46, 3.12, 36.73], [9.49, 1.07, 36.73], [9.5, 1.07, 34.49], [8.46, 3.12, 34.54], [8.48, 3.13, 32.31], [9.5, 1.06, 32.3], [9.54, 1.03, 30.22], [8.49, 3.12, 30.05], [3.35, 8.24, 41.12], [4.37, 6.19, 41.31], [4.37, 6.19, 38.98], [3.35, 8.24, 39.0], [3.34, 8.24, 36.73], [4.37, 6.19, 36.73], [4.36, 6.19, 34.46], [3.34, 8.24, 34.46], [3.33, 8.29, 32.16], [4.35, 6.2, 32.19], [4.43, 6.19, 30.08], [3.36, 8.23, 29.89], [4.37, 1.07, 41.12], [5.4, 9.26, 41.31], [5.39, 9.27, 38.98], [4.37, 1.07, 39.0], [4.37, 1.07, 36.73], [5.39, 9.27, 36.73], [5.38, 9.26, 34.46], [4.36, 1.06, 34.46], [4.31, 1.01, 32.16], [5.37, 9.25, 32.11], [5.43, 9.15, 29.8], [4.27, 0.98, 29.78], [5.4, 4.15, 41.12], [6.42, 2.1, 41.31], [6.42, 2.1, 38.98], [5.39, 4.15, 39.0], [5.39, 4.15, 36.73], [6.41, 2.1, 36.73], [6.4, 2.09, 34.5], [5.39, 4.14, 34.5], [5.36, 4.1, 32.23], [6.4, 2.08, 32.33], [6.54, 2.06, 30.23], [5.39, 4.08, 29.91], [0.28, 9.27, 41.12], [1.3, 7.22, 41.31], [1.3, 7.22, 38.98], [0.27, 9.27, 39.0], [0.27, 9.27, 36.73], [1.29, 7.22, 36.73], [1.31, 7.23, 34.48], [0.28, 9.26, 34.49], [0.35, 9.27, 32.22], [1.32, 7.23, 32.14], [1.25, 7.33, 29.79], [0.34, 9.3, 29.88], [1.3, 2.1, 41.12], [2.33, 0.05, 41.31], [2.32, 0.05, 38.98], [1.3, 2.1, 39.0], [1.29, 2.1, 36.73], [2.32, 0.05, 36.73], [2.33, 0.04, 34.51], [1.3, 2.09, 34.49], [1.32, 2.08, 32.22], [2.32, 0.04, 32.25], [2.51, 10.15, 28.9], [1.21, 2.15, 29.92], [2.32, 5.17, 41.12], [3.35, 3.12, 41.31], [3.35, 3.12, 38.98], [2.32, 5.17, 39.0], [2.32, 5.17, 36.73], [3.34, 3.12, 36.73], [3.34, 3.11, 34.47], [2.32, 5.17, 34.49], [2.31, 5.18, 32.22], [3.33, 3.1, 32.22], [3.27, 3.02, 30.02], [2.34, 5.19, 29.94], [9.49, 6.19, 41.12], [0.28, 4.15, 41.31], [0.27, 4.15, 38.98], [9.49, 6.19, 39.0], [9.49, 6.19, 36.73], [0.27, 4.15, 36.73], [0.28, 4.16, 34.5], [9.49, 6.2, 34.53], [9.5, 6.23, 32.3], [0.28, 4.16, 32.28], [0.12, 4.33, 30.1], [9.43, 6.29, 30.05]], "relaxed_positions_A": [[8.64, 6.4, 6.69], [4.77, 7.44, 7.89], [9.75, 7.62, 7.9], [2.53, 0.13, 8.23], [7.92, 5.1, 8.14], [1.36, 8.55, 8.63], [9.25, 3.62, 8.9], [6.37, 6.76, 8.84], [3.85, 1.58, 8.86], [3.63, 6.19, 8.95], [8.79, 9.01, 8.98], [6.96, 0.85, 9.12], [6.46, 4.0, 9.33], [1.24, 1.13, 9.43], [9.1, 6.34, 9.46], [4.07, 9.03, 8.99], [7.63, 7.8, 10.33], [7.76, 2.46, 10.08], [2.67, 2.43, 10.39], [2.55, 7.62, 10.29], [5.29, 0.43, 10.12], [10.12, 4.73, 10.44], [10.18, 9.93, 10.3], [5.22, 5.33, 10.31], [9.19, 1.22, 11.38], [4.03, 3.87, 11.35], [6.14, 9.03, 11.35], [1.13, 6.34, 11.3], [3.58, 1.1, 11.68], [1.57, 9.1, 11.61], [6.69, 6.24, 11.67], [8.69, 4.01, 11.73], [3.88, 6.68, 11.77], [6.37, 1.62, 11.75], [8.98, 8.69, 11.82], [1.26, 3.55, 11.68], [2.58, 5.12, 12.56], [7.64, 0.05, 12.55], [9.9, 2.55, 12.91], [0.33, 7.69, 12.89], [5.44, 7.68, 12.89], [4.82, 2.54, 12.9], [7.67, 5.12, 13.25], [2.56, 10.23, 13.23], [6.35, 3.56, 14.03], [3.89, 8.68, 14.03], [1.23, 1.56, 14.03], [9.01, 6.68, 14.03], [6.68, 9.13, 14.15], [8.68, 1.11, 14.15], [3.56, 4.01, 14.15], [1.56, 6.23, 14.15], [1.11, 9.01, 14.48], [6.23, 6.35, 14.48], [4.01, 1.23, 14.48], [9.13, 3.89, 14.48], [2.56, 2.56, 15.48], [2.56, 7.68, 15.48], [7.68, 7.68, 15.48], [7.68, 2.56, 15.48], [0.0, 5.46, 15.48], [5.12, 9.9, 15.48], [5.12, 4.78, 15.48], [0.0, 0.34, 15.48], [4.01, 6.35, 16.48], [9.13, 9.01, 16.48], [1.11, 3.89, 16.48], [6.23, 1.23, 16.48], [8.68, 6.23, 16.81], [6.68, 4.01, 16.81], [1.56, 1.11, 16.81], [3.56, 9.13, 16.81], [9.01, 1.56, 16.93], [1.23, 6.68, 16.93], [3.89, 3.56, 16.93], [6.35, 8.68, 16.93], [7.68, 0.0, 17.7], [2.56, 5.12, 17.7], [4.78, 7.68, 18.04], [5.46, 2.56, 18.04], [0.34, 2.56, 18.04], [9.9, 7.68, 18.04], [2.56, 0.0, 18.38], [7.68, 5.12, 18.38], [1.23, 8.68, 19.15], [9.01, 3.56, 19.15], [6.35, 6.68, 19.15], [3.89, 1.56, 19.15], [1.56, 4.01, 19.27], [3.56, 6.23, 19.27], [8.68, 9.13, 19.27], [6.68, 1.11, 19.27], [6.23, 3.89, 19.6], [1.11, 1.23, 19.6], [9.13, 6.35, 19.6], [4.01, 9.01, 19.6], [7.68, 7.68, 20.6], [7.68, 2.56, 20.6], [2.56, 2.56, 20.6], [2.56, 7.68, 20.6], [5.12, 0.34, 20.6], [0.0, 4.78, 20.6], [0.0, 9.9, 20.6], [5.12, 5.46, 20.6], [9.13, 1.23, 21.6], [4.01, 3.89, 21.6], [6.23, 9.01, 21.6], [1.11, 6.35, 21.6], [3.56, 1.11, 21.93], [1.56, 9.13, 21.93], [6.68, 6.23, 21.93], [8.68, 4.01, 21.93], [3.89, 6.68, 22.05], [6.35, 1.56, 22.05], [9.01, 8.68, 22.05], [1.23, 3.56, 22.05], [2.54, 5.11, 22.87], [7.68, 0.02, 22.81], [9.93, 2.56, 23.15], [0.34, 7.67, 23.21], [5.42, 7.73, 23.12], [4.81, 2.56, 23.11], [7.74, 5.2, 23.45], [2.59, 10.17, 23.47], [6.4, 3.67, 24.11], [3.88, 8.61, 24.39], [1.27, 1.47, 24.24], [8.99, 6.74, 24.51], [6.65, 9.17, 24.41], [8.68, 1.15, 24.35], [3.62, 3.95, 24.39], [1.54, 6.25, 24.51], [1.13, 8.97, 24.72], [6.25, 6.46, 24.63], [4.08, 1.14, 24.6], [9.16, 3.98, 24.69], [2.69, 2.37, 25.62], [2.54, 7.77, 25.94], [7.52, 7.84, 25.75], [7.69, 2.7, 25.57], [10.22, 5.43, 25.79], [5.02, 9.86, 25.79], [5.14, 4.99, 25.5], [10.21, 0.23, 25.66], [3.82, 6.14, 26.68], [8.93, 9.1, 26.63], [1.34, 3.85, 26.05], [6.2, 1.35, 26.47], [6.61, 4.19, 26.81], [1.54, 0.91, 27.04], [3.39, 9.42, 27.18], [9.03, 1.66, 27.03], [1.31, 7.04, 27.59], [3.19, 3.09, 27.78], [6.25, 8.82, 27.24], [7.58, 0.16, 27.63], [2.3, 5.1, 27.65], [5.35, 2.83, 27.69], [0.49, 2.61, 27.69], [0.04, 4.65, 27.94], [6.38, 7.23, 41.04], [7.4, 5.18, 41.22], [7.4, 5.18, 38.89], [6.38, 7.23, 38.91], [6.37, 7.23, 36.64], [7.4, 5.18, 36.64], [7.39, 5.19, 34.37], [6.37, 7.24, 34.45], [6.34, 7.22, 32.19], [7.4, 5.2, 32.14], [7.37, 5.17, 30.03], [6.4, 7.21, 29.89], [7.4, 0.06, 41.04], [8.43, 8.25, 41.22], [8.42, 8.25, 38.89], [7.4, 0.06, 38.91], [7.4, 0.06, 36.64], [8.42, 8.25, 36.64], [8.42, 8.25, 34.35], [7.4, 0.06, 34.45], [7.41, 0.07, 32.17], [8.42, 8.25, 32.13], [8.4, 8.19, 30.04], [7.46, 0.04, 29.86], [8.43, 3.13, 41.04], [9.45, 1.08, 41.22], [9.45, 1.09, 38.89], [8.43, 3.13, 38.91], [8.42, 3.13, 36.64], [9.45, 1.09, 36.64], [9.46, 1.08, 34.37], [8.42, 3.13, 34.47], [8.45, 3.14, 32.23], [9.48, 1.08, 32.2], [9.52, 1.04, 30.12], [8.47, 3.15, 29.96], [3.31, 8.25, 41.04], [4.33, 6.2, 41.22], [4.33, 6.21, 38.89], [3.31, 8.25, 38.91], [3.3, 8.25, 36.64], [4.33, 6.21, 36.64], [4.33, 6.2, 34.33], [3.3, 8.26, 34.41], [3.26, 8.3, 32.12], [4.31, 6.2, 32.1], [4.41, 6.22, 30.0], [3.31, 8.27, 29.82], [4.33, 1.09, 41.04], [5.36, 9.28, 41.22], [5.35, 9.28, 38.89], [4.33, 1.09, 38.91], [4.33, 1.09, 36.64], [5.35, 9.28, 36.64], [5.34, 9.27, 34.33], [4.32, 1.07, 34.41], [4.27, 1.04, 32.11], [5.35, 9.27, 32.07], [5.35, 9.21, 29.9], [4.2, 1.0, 29.76], [5.36, 4.16, 41.04], [6.38, 2.11, 41.22], [6.38, 2.11, 38.89], [5.35, 4.16, 38.91], [5.35, 4.16, 36.64], [6.37, 2.11, 36.64], [6.37, 2.11, 34.38], [5.34, 4.15, 34.44], [5.32, 4.1, 32.16], [6.34, 2.09, 32.24], [6.58, 2.11, 30.13], [5.34, 4.08, 29.84], [0.24, 9.28, 41.04], [1.26, 7.23, 41.22], [1.26, 7.23, 38.89], [0.23, 9.28, 38.91], [0.23, 9.28, 36.64], [1.25, 7.23, 36.64], [1.26, 7.25, 34.36], [0.25, 9.28, 34.43], [0.32, 9.29, 32.16], [1.27, 7.25, 32.04], [1.24, 7.36, 29.72], [0.31, 9.33, 29.81], [1.26, 2.11, 41.04], [2.28, 0.06, 41.22], [2.28, 0.06, 38.89], [1.26, 2.11, 38.91], [1.25, 2.11, 36.64], [2.28, 0.06, 36.64], [2.28, 0.06, 34.42], [1.26, 2.11, 34.43], [1.29, 2.09, 32.15], [2.28, 0.07, 32.19], [2.5, 10.15, 28.82], [1.18, 2.16, 29.84], [2.28, 5.18, 41.04], [3.31, 3.13, 41.22], [3.3, 3.13, 38.89], [2.28, 5.18, 38.91], [2.28, 5.18, 36.64], [3.3, 3.13, 36.64], [3.3, 3.11, 34.36], [2.28, 5.19, 34.42], [2.27, 5.21, 32.13], [3.29, 3.13, 32.14], [3.23, 3.01, 29.96], [2.3, 5.19, 29.87], [9.45, 6.2, 41.04], [0.24, 4.16, 41.22], [0.23, 4.16, 38.89], [9.45, 6.21, 38.91], [9.45, 6.21, 36.64], [0.23, 4.16, 36.64], [0.23, 4.18, 34.37], [9.45, 6.21, 34.46], [9.48, 6.24, 32.22], [0.25, 4.17, 32.19], [0.08, 4.36, 30.02], [9.4, 6.3, 29.97]], "largest_force_eV_per_A": 0.063}, "notes_on_the_results": {"known_limit": "Against measurements of liquid metals on crystals with a gap, this method's works of separation did worse than predicting no change. They are those of ideal, clean faces, and can be many times the measured ones, above all on diamond, SiC and nitrides. Where our DFT code holds a lanthanide's 4f shell in the core, it uses pslibrary's PAW files with an added f projector. That projector was set by agreement with VASP, so a repeat in VASP isn't wholly independent. ", "warnings": ["The slab of Lu₂O₃ carries a field, by which its levels are put 1.06 eV lower at the interface than in its middle. The values are less sure for that.", "Alone, the slab of Lu₂O₃ has states deep in its gap, as a face that isn't fully reconstructed does. Its bare levels, the dipole and the work may therefore be far from a real surface's, and so may the line-up where the crystals hardly bond.", "The joined cell has rearranged, moving an atom of O in Lu₂O₃ by 2.3 Å, and another search could end elsewhere.", "Alone, the slab of Lu₂O₃ has rearranged, moving an atom of O by 1.6 Å. Its bare levels are that slab's, and the work is measured against it."]}, "run_times": ["structure search with the learned potential PET-MAD and D3 (280 atoms): 725 s on 16 vCPUs (AMD EPYC).", "r²SCAN+rVV10 potentials and edges of a bulk crystal in our DFT code (40 atoms): 13 s on 16 vCPUs (AMD EPYC).", "HSE06 band edges of a bulk crystal in our DFT code (40 atoms): 102 s on 60 vCPUs (AMD EPYC).", "r²SCAN+rVV10 relaxation of a slab in our DFT code, 6 runs (160 to 280 atoms): 953 to 15,941 s each on 16 vCPUs (AMD EPYC, Intel Xeon).", "r²SCAN+rVV10 single point of a slab in our DFT code, 2 runs (280 atoms): 7,318 to 18,117 s each on 60 vCPUs (Intel Xeon).", "r²SCAN+rVV10 single point of a slab in our DFT code, 2 runs (160 atoms): 1,712 to 2,529 s each on 16 vCPUs (Intel Xeon).", "r²SCAN+rVV10 relaxation of a slab in our DFT code (120 atoms): 183 s on 16 vCPUs (AMD EPYC).", "r²SCAN+rVV10 single point of a slab in our DFT code (120 atoms): 94 s on 16 vCPUs (Intel Xeon)."]}